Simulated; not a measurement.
{"material": "Fm-3m Mg₂Ge(111) on P-3m1 HfSe₂(0001)", "family": "junctions of semiconductors and insulators", "design": {"substrate": "HfSe2", "film": "Mg2Ge", "fit": 1}, "method": "One abrupt interface between two stoichiometric slabs in vacuum, at 0 K, with the film strained to the substrate. Indices are on the axes of each space group's standard setting. Each crystal was relaxed beforehand in r²SCAN+rVV10 in VASP. The learned potential PET-MAD ranked its faces and endings, and with D3 chose the arrangement, and but for magnetic metals and some other magnets set the film's thinning and inner displacements and each slab's far face, which DFT holds as they are. r²SCAN+rVV10 in our DFT code (PAW, 480 eV, dipole correction) relaxed up to 6 Å on each side of the interface, and the same atoms of each slab alone, for up to three pairs of endings. The values are those of the pair with the highest work of separation less the cost of its two cuts, which is the potential's less what the bare slabs gain in DFT. Band edges are those of the unstrained bulk crystals in HSE06, plus any spin–orbit shift from r²SCAN in VASP, lined up by the atoms' potentials in each slab's middle, and followed to the interface along any field there.", "check_against_measurements": {"summary": "The valence offsets were compared with published measurements on 103 pairs, whatever face was measured, and the conduction offsets on 40, many of them derived from measured gaps. They were 0.91 and 0.93 eV off (root mean square). Half of the valence offsets were within 0.38 eV, but 19 missed by over 1 eV, and the worst by 3.9 eV. Sorted afterwards, those with a face that is said to be made neutral by a partly filled plane, or with a warning of a field, did no better than predicting no change, and those with a gap of over 6 eV were about 1.2 eV off. The work and the dipole are unchecked. About a fifth of the library was added after this comparison: most of its magnets, ordered alloys and semimetals, every crystal of over 24 atoms, and those with Pr, Nd or a noble gas.", "properties": {"valence offset": {"bar": "missed, with a mean error in a change of 0.92 eV, against a bar of 0.35 and 1.76 for predicting no change", "least_change_taken_as_resolved": "0.95 eV"}, "conduction offset": {"bar": "missed, with a mean error in a change of 0.70 eV, against a bar of 0.35 and 1.42 for predicting no change", "least_change_taken_as_resolved": "0.95 eV"}}}, "known_limit": "Our DFT code often warns that a k-mesh, which is shifted off Γ, lacks the crystal's symmetry. For 107 bulk crystals with that warning, the HSE06 gaps were within 0.1 eV of VASP's. Its effect on the slabs is untested.", "warnings": ["Nothing tests how far the two crystals would react in time, or whether this interface could be grown. Other faces, endings or oxygen contents can give very different values."], "caution": "Some of these results are doubtful; see the notes after them.", "substrate": {"formula": "HfSe2", "space_group": "P-3m1", "lattice_lengths_A": [3.755, 3.755, 6.19], "face": "(0001)", "cells_in_the_ending": 1, "outer_planes_before_relaxing": "Se, Hf at 1.6 Å", "on_the_relaxed_bare_face": "each element's outermost atom lies at a depth of 0.0 Å for Se and 1.5 Å for Hf", "hse06_gap_eV": 1.0, "r2scan_rvv10_gap_without_spin_orbit_coupling_eV": 0.78, "spin_orbit_coupling_included": true, "bare_ionisation_energy_eV": 5.86, "bare_electron_affinity_eV": 4.87}, "film": {"formula": "Mg2Ge", "space_group": "Fm-3m", "lattice_lengths_A": [6.343, 6.343, 6.343], "face": "(111)", "cells_in_the_ending": 1, "outer_planes_before_relaxing": "Mg, Ge at 0.9 Å, Mg at 1.8 Å", "on_the_relaxed_bare_face": "each element's outermost atom lies at a depth of 0.0 Å for Mg and 0.8 Å for Ge", "note": "The lattice lengths are the unstrained crystal's, and the bare levels the strained film's.", "hse06_gap_eV": 0.42, "r2scan_rvv10_gap_without_spin_orbit_coupling_eV": 0.39, "spin_orbit_coupling_included": true, "bare_ionisation_energy_eV": 2.97, "bare_electron_affinity_eV": 2.55}, "fit": "3 cells of Mg₂Ge(111) on 4 of HfSe₂(0001), with [11-2] along [11-20], in 48.8 Å² and 111 atoms; the film is strained by −3.3% and −3.3% in the plane and +1.8% along its normal", "values": {"valence_offset_eV": 0.86, "conduction_offset_eV": 0.28, "work_of_separation_J_per_m2": 0.7, "shortest_distance_across_A": 2.77, "interface_dipole_eV": -2.04, "alignment": "staggered (type II), with the lower conduction edge in HfSe₂ and the higher valence edge in Mg₂Ge"}, "standard_errors": {"valence_offset_eV": 0.2, "conduction_offset_eV": 0.2, "interface_dipole_eV": 0.2}, "definitions": {"valence_offset_eV": "The film's valence edge less the substrate's.", "conduction_offset_eV": "The film's conduction edge less the substrate's.", "work_of_separation_J_per_m2": "The energy to part the interface into two relaxed slabs, with the film still strained.", "shortest_distance_across_A": "The shortest distance between an atom of the substrate and one of the film.", "interface_dipole_eV": "How far joining raises the film's levels against the substrate's, from where a common vacuum level puts them.", "standard_errors": "Rough allowances for tied endings, a field in a slab, charge in r²SCAN's bands or a semimetal's gap on the k-mesh. They aren't statistical, and leave out the method's own error."}, "search": ["the learned potential PET-MAD, with D3's dispersion, relaxed 32 placings, and has a work of separation of 0.86 J/m² for this one", "HfSe₂ ends, before relaxing and in one cell of its face, in Se, Hf at 1.6 Å", "Mg₂Ge ends, before relaxing and in one cell of its face, in Mg, Ge at 0.9 Å, Mg at 1.8 Å"], "other_endings": [], "bonding": "shortest distance across 2.77 Å (Mg–Se, the film's atom first); contacts within 1.17 times their covalent radii and 0.7 Å of both atoms' shortest: Mg–Se 6.1 per nm² at 2.77–2.78 Å", "structure": {"cell_A": [[7.51, 0.0, 0.0], [-3.755, 6.503, 0.0], [0.0, 0.0, 61.44]], "symbols": "Se Hf Se Se Hf Se Se Hf Se Se Hf Se Se Hf Se Se Hf Se Se Hf Se Se Hf Se Se Hf Se Se Hf Se Se Hf Se Se Hf Se Se Hf Se Se Hf Se Se Hf Se Se Hf Se Mg Ge Mg Mg Ge Mg Mg Ge Mg Mg Ge Mg Mg Ge Mg Mg Ge Mg Mg Ge Mg Mg Ge Mg Mg Ge Mg Mg Ge Mg Mg Ge Mg Mg Ge Mg Mg Ge Mg Mg Ge Mg Mg Ge Mg Mg Ge Mg Mg Ge Mg Mg Ge Mg Mg Ge Mg Mg Ge Mg Mg Ge Mg", "substrate_atoms": 48, "positions_from_the_learned_potential_A": [[1.87, 1.08, 6.5], [3.75, 6.5, 8.05], [-0.0, 2.17, 9.61], [1.88, 1.08, 12.71], [0.0, 0.0, 14.27], [-0.0, 2.17, 15.82], [1.88, 1.08, 18.9], [0.0, 0.0, 20.46], [-0.0, 2.17, 22.01], [1.87, 1.08, 25.08], [3.76, 6.49, 26.61], [0.02, 2.14, 28.21], [-0.0, 4.33, 6.5], [5.63, 3.25, 8.05], [-1.88, 5.42, 9.61], [-0.0, 4.34, 12.71], [-1.88, 3.25, 14.27], [-1.88, 5.42, 15.82], [-0.0, 4.34, 18.9], [-1.88, 3.25, 20.46], [-1.88, 5.42, 22.01], [-0.0, 4.34, 25.08], [-1.87, 3.27, 26.61], [-1.88, 5.42, 28.24], [5.63, 1.08, 6.5], [-0.0, 6.5, 8.05], [3.75, 2.17, 9.61], [5.63, 1.08, 12.71], [3.75, 0.0, 14.27], [3.75, 2.17, 15.82], [5.63, 1.08, 18.9], [3.75, 0.0, 20.46], [3.75, 2.17, 22.01], [5.63, 1.08, 25.1], [-0.02, 6.5, 26.61], [3.77, 2.2, 28.21], [3.75, 4.33, 6.5], [1.87, 3.25, 8.05], [1.88, 5.42, 9.61], [3.75, 4.34, 12.71], [1.88, 3.25, 14.27], [1.88, 5.42, 15.82], [3.75, 4.34, 18.9], [1.88, 3.25, 20.46], [1.88, 5.42, 22.01], [3.76, 4.33, 25.08], [1.87, 3.25, 26.6], [1.84, 5.41, 28.21], [-1.92, 5.4, 54.94], [3.09, 1.07, 54.15], [0.59, 1.07, 53.13], [3.09, 1.07, 51.33], [0.59, 1.07, 50.36], [-1.91, 5.41, 49.43], [0.59, 1.07, 47.6], [-1.91, 5.41, 46.65], [3.09, 1.07, 45.71], [-1.91, 5.41, 43.87], [3.09, 1.07, 42.93], [0.59, 1.07, 41.98], [3.09, 1.07, 40.14], [0.59, 1.07, 39.2], [-1.91, 5.41, 38.25], [0.59, 1.07, 36.42], [-1.91, 5.41, 35.52], [3.09, 1.06, 34.49], [-1.91, 5.41, 32.67], [3.09, 1.06, 31.75], [0.59, 1.08, 30.71], [5.59, 1.07, 54.94], [-0.66, 3.24, 54.15], [4.34, 3.24, 53.13], [-0.66, 3.24, 51.33], [4.34, 3.24, 50.36], [5.6, 1.07, 49.43], [4.34, 3.24, 47.6], [5.6, 1.07, 46.65], [-0.66, 3.24, 45.71], [5.59, 1.07, 43.87], [-0.66, 3.24, 42.93], [4.34, 3.24, 41.98], [-0.66, 3.24, 40.14], [4.34, 3.24, 39.2], [5.6, 1.07, 38.25], [4.34, 3.24, 36.42], [5.6, 1.07, 35.5], [-0.67, 3.25, 34.49], [5.6, 1.07, 32.64], [-0.66, 3.25, 31.75], [4.35, 3.23, 30.72], [1.84, 3.24, 54.94], [3.09, 5.4, 54.15], [0.59, 5.4, 53.13], [3.09, 5.41, 51.33], [0.59, 5.41, 50.36], [1.84, 3.24, 49.43], [0.59, 5.41, 47.6], [1.84, 3.24, 46.65], [3.09, 5.41, 45.71], [1.84, 3.24, 43.87], [3.09, 5.41, 42.93], [0.59, 5.41, 41.98], [3.09, 5.41, 40.14], [0.59, 5.41, 39.2], [1.84, 3.24, 38.25], [0.59, 5.41, 36.42], [1.84, 3.24, 35.5], [3.1, 5.41, 34.49], [1.84, 3.24, 32.64], [3.11, 5.4, 31.75], [0.6, 5.41, 30.71]], "relaxed_positions_A": [[1.87, 1.08, 6.5], [3.75, 6.5, 8.05], [-0.0, 2.17, 9.61], [1.88, 1.08, 12.71], [0.0, 0.0, 14.27], [0.0, 2.17, 15.82], [1.88, 1.08, 18.9], [0.0, 0.0, 20.46], [0.0, 2.17, 22.01], [1.88, 1.08, 25.07], [3.76, 6.5, 26.61], [0.01, 2.15, 28.21], [-0.0, 4.33, 6.5], [5.63, 3.25, 8.05], [-1.88, 5.42, 9.61], [0.0, 4.34, 12.71], [-1.88, 3.25, 14.27], [-1.88, 5.42, 15.82], [0.0, 4.34, 18.9], [-1.88, 3.25, 20.46], [-1.88, 5.42, 22.01], [-0.0, 4.33, 25.07], [-1.88, 3.26, 26.61], [-1.88, 5.42, 28.23], [5.63, 1.08, 6.5], [-0.0, 6.5, 8.05], [3.75, 2.17, 9.61], [5.63, 1.08, 12.71], [3.75, 0.0, 14.27], [3.75, 2.17, 15.82], [5.63, 1.08, 18.9], [3.75, 0.0, 20.46], [3.75, 2.17, 22.01], [5.63, 1.08, 25.08], [-0.01, 6.5, 26.61], [3.76, 2.19, 28.21], [3.75, 4.33, 6.5], [1.87, 3.25, 8.05], [1.88, 5.42, 9.61], [3.75, 4.34, 12.71], [1.88, 3.25, 14.27], [1.88, 5.42, 15.82], [3.75, 4.34, 18.9], [1.88, 3.25, 20.46], [1.88, 5.42, 22.01], [3.75, 4.33, 25.07], [1.87, 3.25, 26.61], [1.85, 5.41, 28.21], [-1.91, 5.4, 54.97], [3.09, 1.07, 54.18], [0.59, 1.07, 53.17], [3.1, 1.07, 51.36], [0.59, 1.07, 50.39], [-1.91, 5.41, 49.47], [0.59, 1.07, 47.63], [-1.91, 5.41, 46.68], [3.1, 1.07, 45.74], [-1.91, 5.41, 43.9], [3.1, 1.07, 42.96], [0.59, 1.07, 42.01], [3.1, 1.07, 40.18], [0.59, 1.07, 39.23], [-1.91, 5.41, 38.29], [0.59, 1.07, 36.45], [-1.91, 5.41, 35.53], [3.09, 1.07, 34.51], [-1.91, 5.41, 32.7], [3.09, 1.06, 31.75], [0.59, 1.07, 30.7], [5.6, 1.07, 54.97], [-0.66, 3.24, 54.18], [4.35, 3.24, 53.17], [-0.66, 3.24, 51.36], [4.35, 3.24, 50.39], [5.6, 1.07, 49.47], [4.35, 3.24, 47.63], [5.6, 1.07, 46.68], [-0.66, 3.24, 45.74], [5.6, 1.07, 43.9], [-0.66, 3.24, 42.96], [4.35, 3.24, 42.01], [-0.66, 3.24, 40.18], [4.35, 3.24, 39.23], [5.6, 1.07, 38.29], [4.35, 3.24, 36.45], [5.6, 1.07, 35.51], [-0.66, 3.24, 34.51], [5.6, 1.07, 32.67], [-0.66, 3.25, 31.75], [4.35, 3.23, 30.7], [1.84, 3.24, 54.97], [3.09, 5.4, 54.18], [0.59, 5.4, 53.17], [3.1, 5.4, 51.36], [0.59, 5.41, 50.39], [1.85, 3.24, 49.47], [0.59, 5.41, 47.63], [1.85, 3.24, 46.68], [3.1, 5.41, 45.74], [1.84, 3.24, 43.9], [3.1, 5.41, 42.96], [0.59, 5.41, 42.01], [3.1, 5.41, 40.18], [0.59, 5.41, 39.23], [1.85, 3.24, 38.29], [0.59, 5.41, 36.45], [1.84, 3.24, 35.51], [3.1, 5.41, 34.51], [1.85, 3.24, 32.67], [3.12, 5.4, 31.75], [0.6, 5.41, 30.69]], "largest_force_eV_per_A": 0.026}, "notes_on_the_results": {"warnings": ["In r²SCAN's narrower gaps the two crystals' bands overlap, so charge that passes between them may make the offsets too small."]}, "run_times": ["structure search with the learned potential PET-MAD and D3 (111 atoms): 99 s on 16 vCPUs (AMD EPYC).", "r²SCAN+rVV10 potentials and edges of a bulk crystal in our DFT code, 2 runs (3 atoms): 3 to 4 s each on 16 vCPUs (AMD EPYC).", "HSE06 band edges of a bulk crystal in our DFT code, 2 runs (3 atoms): 6 to 9 s each on 16 vCPUs (AMD EPYC).", "r²SCAN+rVV10 relaxation of a slab in our DFT code, 3 runs (48 to 111 atoms): 52 to 611 s each on 16 vCPUs (AMD EPYC, Intel Xeon).", "r²SCAN+rVV10 single point of a slab in our DFT code, 3 runs (48 to 111 atoms): 59 to 329 s each on 16 vCPUs (AMD EPYC, Intel Xeon)."]}